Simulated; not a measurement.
{"material": "R-3m NaInS₂(10-14) on F-43m GaAs(110)", "family": "junctions of semiconductors and insulators", "design": {"substrate": "GaAs", "film": "NaInS2", "fit": 1}, "method": "One abrupt interface between two stoichiometric slabs in vacuum, at 0 K, with the film strained to the substrate. Indices are on the axes of each space group's standard setting. Each crystal was relaxed beforehand in r²SCAN+rVV10 in VASP. The learned potential PET-MAD ranked its faces and endings, and with D3 chose the arrangement, and but for magnetic metals and some other magnets set the film's thinning and inner displacements and each slab's far face, which DFT holds as they are. r²SCAN+rVV10 in our DFT code (PAW, 480 eV, dipole correction) relaxed up to 6 Å on each side of the interface, and the same atoms of each slab alone, for up to three pairs of endings. The values are those of the pair with the highest work of separation less the cost of its two cuts, which is the potential's less what the bare slabs gain in DFT. Band edges are those of the unstrained bulk crystals in HSE06, plus any spin–orbit shift from r²SCAN in VASP, lined up by the atoms' potentials in each slab's middle, and followed to the interface along any field there.", "check_against_measurements": {"summary": "The valence offsets were compared with published measurements on 103 pairs, whatever face was measured, and the conduction offsets on 40, many of them derived from measured gaps. They were 0.91 and 0.93 eV off (root mean square). Half of the valence offsets were within 0.38 eV, but 19 missed by over 1 eV, and the worst by 3.9 eV. Sorted afterwards, those with a face that is said to be made neutral by a partly filled plane, or with a warning of a field, did no better than predicting no change, and those with a gap of over 6 eV were about 1.2 eV off. The work and the dipole are unchecked. About a fifth of the library was added after this comparison: most of its magnets, ordered alloys and semimetals, every crystal of over 24 atoms, and those with Pr, Nd or a noble gas.", "properties": {"valence offset": {"bar": "missed, with a mean error in a change of 0.92 eV, against a bar of 0.35 and 1.76 for predicting no change", "least_change_taken_as_resolved": "0.95 eV"}, "conduction offset": {"bar": "missed, with a mean error in a change of 0.70 eV, against a bar of 0.35 and 1.42 for predicting no change", "least_change_taken_as_resolved": "0.95 eV"}}}, "known_limit": "Our DFT code often warns that a k-mesh, which is shifted off Γ, lacks the crystal's symmetry. For 107 bulk crystals with that warning, the HSE06 gaps were within 0.1 eV of VASP's. Its effect on the slabs is untested.", "warnings": ["Nothing tests how far the two crystals would react in time, or whether this interface could be grown. Other faces, endings or oxygen contents can give very different values."], "substrate": {"formula": "GaAs", "space_group": "F-43m", "lattice_lengths_A": [5.65, 5.65, 5.65], "face": "(110)", "cells_in_the_ending": 1, "outer_planes_before_relaxing": "GaAs, GaAs at 2.0 Å", "on_the_relaxed_bare_face": "each element's outermost atom lies at a depth of 0.0 Å for As and 0.7 Å for Ga", "hse06_gap_eV": 1.31, "r2scan_rvv10_gap_without_spin_orbit_coupling_eV": 1.02, "spin_orbit_coupling_included": true, "bare_ionisation_energy_eV": 5.17, "bare_electron_affinity_eV": 3.86}, "film": {"formula": "NaInS2", "space_group": "R-3m", "lattice_lengths_A": [3.808, 3.808, 19.697], "face": "(10-14)", "cells_in_the_ending": 1, "outer_planes_before_relaxing": "NaInS₂, NaInS₂ at 2.8 Å", "on_the_relaxed_bare_face": "each element's outermost atom lies at a depth of 0.0 Å for S, 0.2 Å for Na and 0.4 Å for In", "note": "The lattice lengths are the unstrained crystal's, and the bare levels the strained film's.", "hse06_gap_eV": 2.8, "r2scan_rvv10_gap_without_spin_orbit_coupling_eV": 2.29, "spin_orbit_coupling_included": true, "bare_ionisation_energy_eV": 6.08, "bare_electron_affinity_eV": 3.27}, "fit": "3 cells of NaInS₂(10-14) on 4 of GaAs(110), with [20-2-1] along [1-10], in 90.3 Å² and 180 atoms; the film is strained by +1.1% and −1.1% in the plane and +0.3% along its normal", "values": {"valence_offset_eV": -1.89, "conduction_offset_eV": -0.39, "work_of_separation_J_per_m2": 0.5, "shortest_distance_across_A": 2.47, "interface_dipole_eV": -0.98, "alignment": "staggered (type II), with the lower conduction edge in NaInS₂ and the higher valence edge in GaAs"}, "standard_errors": {}, "definitions": {"valence_offset_eV": "The film's valence edge less the substrate's.", "conduction_offset_eV": "The film's conduction edge less the substrate's.", "work_of_separation_J_per_m2": "The energy to part the interface into two relaxed slabs, with the film still strained.", "shortest_distance_across_A": "The shortest distance between an atom of the substrate and one of the film.", "interface_dipole_eV": "How far joining raises the film's levels against the substrate's, from where a common vacuum level puts them."}, "search": ["the learned potential PET-MAD, with D3's dispersion, relaxed 32 placings, and has a work of separation of 0.49 J/m² for this one", "GaAs ends, before relaxing and in one cell of its face, in GaAs, GaAs at 2.0 Å", "NaInS₂ ends, before relaxing and in one cell of its face, in NaInS₂, NaInS₂ at 2.8 Å"], "other_endings": [], "bonding": "shortest distance across 2.47 Å (S–Ga, the film's atom first); contacts within 1.17 times their covalent radii and 0.7 Å of both atoms' shortest: S–Ga 3.3 per nm² at 2.47–2.51 Å, In–As 2.2 per nm² at 2.66–2.70 Å, Na–As 2.2 per nm² at 2.79–2.82 Å", "structure": {"cell_A": [[7.99, 0.0, 0.0], [0.0, 11.299, 0.0], [0.0, 0.0, 56.0]], "symbols": "Ga As Ga As Ga As Ga As Ga As Ga As Ga As Ga As Ga As Ga As Ga As Ga As Ga As Ga As Ga As Ga As Ga As Ga As Ga As Ga As Ga As Ga As Ga As Ga As Ga As Ga As Ga As Ga As Ga As Ga As Ga As Ga As Ga As Ga As Ga As Ga As Ga As Ga As Ga As Ga As Ga As Ga As Ga As Ga As Ga As Ga As Ga As Ga As S Na In S S Na In S S Na In S S Na In S S Na In S S Na In S S Na In S S Na In S S Na In S S Na In S S Na In S S Na In S S Na In S S Na In S S Na In S S Na In S S Na In S S Na In S S Na In S S Na In S S Na In S", "substrate_atoms": 96, "positions_from_the_learned_potential_A": [[1.99, 2.42, 7.91], [7.98, 1.23, 7.24], [7.99, 0.01, 9.39], [1.99, 4.25, 9.49], [2.0, 2.81, 11.49], [7.99, 1.39, 11.46], [0.0, 0.0, 13.47], [2.0, 4.24, 13.47], [2.0, 2.82, 15.47], [0.0, 1.41, 15.47], [0.0, 0.0, 17.46], [2.0, 4.24, 17.46], [2.0, 2.82, 19.46], [0.0, 1.41, 19.46], [0.0, 0.0, 21.46], [2.0, 4.24, 21.46], [2.0, 2.82, 23.46], [0.0, 1.41, 23.46], [7.98, 0.08, 25.53], [2.0, 4.18, 25.46], [2.0, 2.89, 27.57], [0.03, 1.41, 27.64], [0.06, 10.92, 29.41], [2.01, 4.28, 29.54], [1.99, 8.07, 7.91], [7.98, 6.88, 7.24], [7.99, 5.66, 9.39], [1.99, 9.9, 9.49], [2.0, 8.46, 11.49], [7.99, 7.04, 11.46], [0.0, 5.65, 13.47], [2.0, 9.89, 13.47], [2.0, 8.47, 15.47], [0.0, 7.06, 15.47], [0.0, 5.65, 17.46], [2.0, 9.89, 17.46], [2.0, 8.47, 19.46], [0.0, 7.06, 19.46], [0.0, 5.65, 21.46], [2.0, 9.89, 21.46], [2.0, 8.47, 23.46], [0.0, 7.06, 23.46], [0.0, 5.59, 25.43], [1.99, 9.98, 25.37], [2.0, 8.52, 27.26], [0.04, 7.09, 27.32], [0.04, 5.7, 29.31], [2.02, 9.54, 29.41], [5.99, 2.42, 7.91], [3.99, 1.23, 7.24], [3.99, 0.01, 9.39], [5.99, 4.25, 9.49], [5.99, 2.81, 11.49], [3.99, 1.39, 11.46], [3.99, 0.0, 13.47], [5.99, 4.24, 13.47], [5.99, 2.82, 15.47], [3.99, 1.41, 15.47], [3.99, 0.0, 17.46], [5.99, 4.24, 17.46], [5.99, 2.82, 19.46], [3.99, 1.41, 19.46], [3.99, 0.0, 21.46], [5.99, 4.24, 21.46], [5.99, 2.82, 23.46], [3.99, 1.41, 23.46], [4.0, 0.07, 25.52], [6.0, 4.16, 25.49], [6.0, 2.8, 27.59], [3.98, 1.42, 27.62], [3.95, 10.94, 29.37], [5.97, 4.43, 29.39], [5.99, 8.07, 7.91], [3.99, 6.88, 7.24], [3.99, 5.66, 9.39], [5.99, 9.9, 9.49], [5.99, 8.46, 11.49], [3.99, 7.04, 11.46], [3.99, 5.65, 13.47], [5.99, 9.89, 13.47], [5.99, 8.47, 15.47], [3.99, 7.06, 15.47], [3.99, 5.65, 17.46], [5.99, 9.89, 17.46], [5.99, 8.47, 19.46], [3.99, 7.06, 19.46], [3.99, 5.65, 21.46], [5.99, 9.89, 21.46], [5.99, 8.47, 23.46], [3.99, 7.06, 23.46], [4.0, 5.58, 25.43], [5.99, 9.95, 25.4], [6.0, 8.36, 27.22], [3.95, 7.1, 27.3], [3.94, 5.73, 29.29], [5.99, 9.69, 29.19], [0.98, 6.95, 48.76], [6.77, 5.07, 48.62], [2.66, 5.07, 48.34], [4.52, 6.96, 48.49], [2.81, 5.07, 45.8], [0.64, 6.95, 45.87], [4.67, 6.95, 45.83], [6.48, 5.07, 45.75], [4.69, 6.96, 43.16], [2.52, 5.06, 43.07], [6.52, 5.06, 43.07], [0.36, 6.93, 42.99], [6.54, 5.08, 40.41], [4.38, 6.94, 40.33], [0.38, 6.95, 40.32], [2.21, 5.05, 40.24], [0.41, 6.96, 37.67], [6.23, 5.06, 37.58], [2.24, 5.06, 37.58], [4.07, 6.93, 37.49], [2.28, 5.12, 34.93], [0.09, 6.95, 34.76], [4.13, 6.94, 34.93], [5.93, 5.16, 34.71], [4.15, 6.8, 31.51], [2.01, 8.67, 32.04], [5.96, 8.72, 31.62], [7.83, 6.82, 31.53], [0.98, 3.18, 48.76], [6.77, 1.31, 48.62], [2.66, 1.3, 48.34], [4.52, 3.19, 48.49], [2.81, 1.3, 45.8], [0.64, 3.19, 45.87], [4.67, 3.19, 45.83], [6.48, 1.3, 45.75], [4.69, 3.2, 43.16], [2.52, 1.29, 43.07], [6.52, 1.3, 43.07], [0.36, 3.16, 42.99], [6.54, 1.31, 40.41], [4.38, 3.18, 40.33], [0.38, 3.18, 40.32], [2.21, 1.28, 40.24], [0.41, 3.2, 37.67], [6.23, 1.29, 37.58], [2.24, 1.3, 37.58], [4.07, 3.16, 37.49], [2.27, 1.26, 34.93], [0.11, 3.17, 34.93], [4.1, 3.17, 34.88], [5.94, 1.18, 34.89], [4.17, 3.13, 32.36], [1.98, 4.98, 32.23], [6.03, 4.9, 32.07], [7.83, 3.12, 32.27], [0.98, 10.72, 48.76], [6.77, 8.84, 48.62], [2.66, 8.84, 48.34], [4.52, 10.72, 48.49], [2.81, 8.84, 45.8], [0.64, 10.72, 45.87], [4.67, 10.72, 45.83], [6.48, 8.84, 45.75], [4.69, 10.73, 43.16], [2.52, 8.83, 43.07], [6.52, 8.83, 43.07], [0.36, 10.69, 42.99], [6.54, 8.84, 40.41], [4.38, 10.71, 40.33], [0.38, 10.71, 40.32], [2.21, 8.81, 40.24], [0.41, 10.73, 37.67], [6.23, 8.83, 37.58], [2.24, 8.83, 37.58], [4.07, 10.69, 37.49], [2.3, 8.8, 34.82], [0.13, 10.69, 34.76], [4.06, 10.71, 34.87], [5.84, 8.81, 34.29], [4.19, 10.98, 31.83], [2.0, 1.47, 31.94], [6.08, 1.35, 32.37], [7.87, 10.91, 31.82]], "relaxed_positions_A": [[1.99, 2.42, 7.91], [7.98, 1.23, 7.24], [7.99, 0.01, 9.39], [1.99, 4.25, 9.49], [2.0, 2.81, 11.49], [7.99, 1.39, 11.46], [0.0, 0.0, 13.47], [2.0, 4.24, 13.47], [2.0, 2.82, 15.47], [0.0, 1.41, 15.47], [0.0, 0.0, 17.46], [2.0, 4.24, 17.46], [2.0, 2.82, 19.46], [0.0, 1.41, 19.46], [0.0, 0.0, 21.46], [2.0, 4.24, 21.46], [2.0, 2.82, 23.46], [0.0, 1.41, 23.46], [7.98, 0.08, 25.52], [1.98, 4.2, 25.45], [1.95, 2.94, 27.55], [0.01, 1.41, 27.64], [0.03, 10.94, 29.42], [2.0, 4.25, 29.58], [1.99, 8.07, 7.91], [7.98, 6.88, 7.24], [7.99, 5.66, 9.39], [1.99, 9.9, 9.49], [2.0, 8.46, 11.49], [7.99, 7.04, 11.46], [0.0, 5.65, 13.47], [2.0, 9.89, 13.47], [2.0, 8.47, 15.47], [0.0, 7.06, 15.47], [0.0, 5.65, 17.46], [2.0, 9.89, 17.46], [2.0, 8.47, 19.46], [0.0, 7.06, 19.46], [0.0, 5.65, 21.46], [2.0, 9.89, 21.46], [2.0, 8.47, 23.46], [0.0, 7.06, 23.46], [-0.0, 5.62, 25.44], [1.99, 9.97, 25.39], [1.99, 8.53, 27.3], [0.03, 7.11, 27.37], [0.05, 5.72, 29.37], [2.02, 9.59, 29.46], [5.99, 2.42, 7.91], [3.99, 1.23, 7.24], [3.99, 0.01, 9.39], [5.99, 4.25, 9.49], [5.99, 2.81, 11.49], [3.99, 1.39, 11.46], [3.99, 0.0, 13.47], [5.99, 4.24, 13.47], [5.99, 2.82, 15.47], [3.99, 1.41, 15.47], [3.99, 0.0, 17.46], [5.99, 4.24, 17.46], [5.99, 2.82, 19.46], [3.99, 1.41, 19.46], [3.99, 0.0, 21.46], [5.99, 4.24, 21.46], [5.99, 2.82, 23.46], [3.99, 1.41, 23.46], [3.99, 0.05, 25.46], [6.0, 4.19, 25.49], [6.02, 2.84, 27.57], [3.97, 1.5, 27.5], [3.91, 10.94, 29.02], [5.97, 4.43, 29.41], [5.99, 8.07, 7.91], [3.99, 6.88, 7.24], [3.99, 5.66, 9.39], [5.99, 9.9, 9.49], [5.99, 8.46, 11.49], [3.99, 7.04, 11.46], [3.99, 5.65, 13.47], [5.99, 9.89, 13.47], [5.99, 8.47, 15.47], [3.99, 7.06, 15.47], [3.99, 5.65, 17.46], [5.99, 9.89, 17.46], [5.99, 8.47, 19.46], [3.99, 7.06, 19.46], [3.99, 5.65, 21.46], [5.99, 9.89, 21.46], [5.99, 8.47, 23.46], [3.99, 7.06, 23.46], [3.99, 5.59, 25.43], [5.99, 9.95, 25.41], [5.97, 8.39, 27.27], [3.94, 7.09, 27.34], [3.93, 5.72, 29.34], [5.95, 9.71, 29.29], [1.05, 6.88, 48.84], [6.83, 5.0, 48.7], [2.72, 4.99, 48.42], [4.59, 6.88, 48.57], [2.88, 5.0, 45.88], [0.7, 6.88, 45.95], [4.74, 6.88, 45.91], [6.55, 4.99, 45.83], [4.75, 6.89, 43.24], [2.59, 4.98, 43.15], [6.58, 4.99, 43.15], [0.42, 6.85, 43.06], [6.61, 5.0, 40.49], [4.44, 6.87, 40.4], [0.45, 6.87, 40.4], [2.28, 4.97, 40.32], [0.47, 6.89, 37.74], [6.3, 4.98, 37.66], [2.3, 4.99, 37.65], [4.14, 6.85, 37.57], [2.33, 5.03, 35.01], [0.12, 6.86, 34.76], [4.18, 6.86, 34.99], [5.95, 5.05, 34.77], [4.16, 6.74, 31.61], [2.04, 8.65, 32.11], [5.91, 8.72, 31.76], [7.81, 6.82, 31.58], [1.05, 3.11, 48.84], [6.83, 1.23, 48.7], [2.72, 1.23, 48.42], [4.59, 3.11, 48.57], [2.88, 1.23, 45.88], [0.7, 3.11, 45.95], [4.74, 3.11, 45.91], [6.55, 1.23, 45.83], [4.75, 3.12, 43.24], [2.59, 1.22, 43.15], [6.58, 1.22, 43.15], [0.42, 3.09, 43.06], [6.61, 1.24, 40.49], [4.44, 3.1, 40.4], [0.45, 3.1, 40.4], [2.28, 1.2, 40.32], [0.47, 3.12, 37.74], [6.3, 1.22, 37.66], [2.3, 1.22, 37.65], [4.14, 3.09, 37.57], [2.3, 1.2, 35.05], [0.15, 3.09, 34.99], [4.14, 3.08, 34.93], [6.0, 1.14, 35.02], [4.19, 3.02, 32.39], [1.98, 4.92, 32.29], [6.05, 4.83, 32.09], [7.85, 3.05, 32.33], [1.05, 10.64, 48.84], [6.83, 8.76, 48.7], [2.72, 8.76, 48.42], [4.59, 10.65, 48.57], [2.88, 8.76, 45.88], [0.7, 10.64, 45.95], [4.74, 10.64, 45.91], [6.55, 8.76, 45.83], [4.75, 10.65, 43.24], [2.59, 8.75, 43.15], [6.58, 8.75, 43.15], [0.42, 10.62, 43.06], [6.61, 8.77, 40.49], [4.44, 10.63, 40.4], [0.45, 10.64, 40.4], [2.28, 8.74, 40.32], [0.47, 10.65, 37.74], [6.3, 8.75, 37.66], [2.3, 8.75, 37.65], [4.14, 10.62, 37.57], [2.34, 8.71, 34.94], [0.18, 10.63, 34.8], [4.13, 10.64, 34.84], [5.95, 8.68, 34.51], [4.19, 10.76, 32.24], [2.02, 1.39, 31.85], [6.1, 1.27, 32.49], [7.86, 10.84, 31.88]], "largest_force_eV_per_A": 0.054}, "run_times": ["structure search with the learned potential PET-MAD and D3 (180 atoms): 282 s on 16 vCPUs (AMD EPYC).", "r²SCAN+rVV10 potentials and edges of a bulk crystal in our DFT code, 2 runs (2 to 4 atoms): 4 to 9 s each on 16 vCPUs (AMD EPYC, Intel Xeon).", "HSE06 band edges of a bulk crystal in our DFT code, 2 runs (2 to 4 atoms): 7 to 11 s each on 16 vCPUs (AMD EPYC, Intel Xeon).", "r²SCAN+rVV10 relaxation of a slab in our DFT code, 3 runs (84 to 180 atoms): 40 to 710 s each on 16 vCPUs (AMD EPYC).", "r²SCAN+rVV10 single point of a slab in our DFT code, 3 runs (84 to 180 atoms): 39 to 219 s each on 16 vCPUs (AMD EPYC)."]}